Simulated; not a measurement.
{"property": "segregation of a dopant, solute or vacancy to a planar fault", "host": "Ru", "host_structure": "hcp", "fault": "coherent twin boundary on (1 0 -1 1)", "guest": "Pd on a site of Ru", "series": ["Guests on sites of Ru at the coherent twin boundary on (1 0 -1 1) in hcp Ru"], "definition": "A segregation energy is that of the cell with the guest at a site, less that with it at the reference, 8.4 Å from the fault's middle. A negative one means that the fault binds the guest. The crystal is mirrored across the boundary.", "method": "r²SCAN, with plane waves and PAW, in a fixed periodic cell of 252 sites, in which the faults lie 19 Å apart and the guest 9.7 Å from its images. The learned potential PET-MAD, which knows no charge, relaxed 15 starts, with the guest or its neighbours pushed off each site. r²SCAN relaxed every atom, from each ideal site, keeping each start's symmetry. The plane waves faded out smoothly about a cutoff of 450 eV, with Gaussian smearing of 0.2 eV, and energies are taken to zero width. It was relaxed on 4×3×1 k-points, and its energy is on 7×6×1 (generalised). The DFT code's search for lower electronic states ran on each final structure, on the coarser mesh, and included magnetic ones. PBEsol and RPBE repeated the main sites as single points on r²SCAN's structures, at 360 and 360 eV. The structures were scaled by 0.996 for PBEsol and 1.011 for RPBE, which brings the pure host to that functional's own volume. There is no spin–orbit coupling, and no vibration or temperature. Neighbours are listed out to 3.22 Å, or to 1.22 times the nearest one's distance if that is more.", "known_errors": "These segregation energies haven't been checked against measurements. Wider or longer cells, or denser k-meshes, moved the energies of ten substitutional solutes in nonmagnetic elemental metals by 0.005 eV (5%) on average, and at most by 0.02. Larger cells weren't tried in compounds. A search with three times the starts and no symmetry changed one of 13 cases drawn at random, none of them an interstitial, by over 0.01 eV. That was Ni in TiN, by 0.06, which can leave its site in several directions. A metal's expansion is an estimate, corrected by the finer mesh's stress and a guessed stiffness, and can differ by 0.05 Å from its relaxed structure's.", "segregation_energy_on_the_tighter_site_in_the_fault's_middle_plane_eV": {"r2SCAN": -0.045, "PBEsol": -0.061, "RPBE": -0.037}, "agreement": "The methods agree on the sign. They span 0.024, or 50% of their mean size.", "lowest_site_near_the_fault": {"height_ang": 0.0, "segregation_energy_eV": {"r2SCAN": -0.095, "PBEsol": -0.082, "RPBE": -0.1}}, "sites": [{"height_ang": 0.0, "segregation_energy_eV": {"r2SCAN": -0.045, "PBEsol": -0.061, "RPBE": -0.037}, "r2SCAN": {"without_the_guest": {"neighbours_ang": "2 Ru at 2.526, 4 Ru at 2.610, 2 Ru at 2.617, 1 Ru at 2.623, 2 Ru at 2.704", "bader_charge_e": 0.0}, "neighbours_ang": "2 Ru at 2.575, 4 Ru at 2.640, 1 Ru at 2.645, 2 Ru at 2.662, 2 Ru at 2.703", "move_off_the_site_ang": 0.0, "bader_charge_e": -0.31, "segregation_on_the_coarser_mesh_eV": -0.042}}, {"height_ang": 0.0, "segregation_energy_eV": {"r2SCAN": -0.095, "PBEsol": -0.082, "RPBE": -0.1}, "r2SCAN": {"without_the_guest": {"neighbours_ang": "2 Ru at 2.617, 1 Ru at 2.623, 2 Ru at 2.704, 4 Ru at 2.726, 4 Ru at 2.886", "bader_charge_e": 0.0}, "neighbours_ang": "1 Ru at 2.628, 2 Ru at 2.637, 2 Ru at 2.736, 4 Ru at 2.764, 4 Ru at 2.900", "move_off_the_site_ang": 0.0, "bader_charge_e": -0.26, "segregation_on_the_coarser_mesh_eV": -0.102}}, {"height_ang": -1.89, "segregation_energy_eV": {"r2SCAN": -0.085}, "r2SCAN": {"without_the_guest": {"neighbours_ang": "3 Ru at 2.609, 1 Ru at 2.675, 2 Ru at 2.685, 2 Ru at 2.704, 2 Ru at 2.716, 2 Ru at 2.726", "bader_charge_e": -0.01}, "neighbours_ang": "1 Ru at 2.630, 2 Ru at 2.635, 1 Ru at 2.706, 2 Ru at 2.716, 2 Ru at 2.725, 2 Ru at 2.732, 2 Ru at 2.775", "move_off_the_site_ang": 0.03, "bader_charge_e": -0.29, "segregation_on_the_coarser_mesh_eV": -0.088}}, {"height_ang": -8.07, "segregation_energy_eV": {"r2SCAN": -0.018}, "r2SCAN": {"without_the_guest": {"neighbours_ang": "6 Ru at 2.642, 6 Ru at 2.705", "bader_charge_e": 0.0}, "neighbours_ang": "6 Ru at 2.674, 6 Ru at 2.725", "move_off_the_site_ang": 0.0, "bader_charge_e": -0.28, "segregation_on_the_coarser_mesh_eV": -0.017}}, {"height_ang": -8.41, "role": "the reference", "stands_at_eV": 0.0, "r2SCAN": {"without_the_guest": {"neighbours_ang": "6 Ru at 2.643, 4 Ru at 2.702, 2 Ru at 2.705", "bader_charge_e": 0.0}, "neighbours_ang": "5 Ru at 2.674, 1 Ru at 2.678, 4 Ru at 2.722, 2 Ru at 2.726", "move_off_the_site_ang": 0.0, "bader_charge_e": -0.28}}], "relaxation_volume_at_the_reference_from_the_cell's_pressure_r2SCAN_ang3": 1.2, "clean_fault_r2SCAN": {"energy_mJ_per_m2": 589, "expansion_along_the_normal_ang": 0.06, "volume_for_each_site_ang3": 13.55}, "perfect_crystal_r2SCAN": {"space_group": "P6_3/mmc (194)", "unstrained_cell_to_which_the_indices_refer": {"a_ang": 2.704, "b_ang": 2.704, "c_ang": 4.263, "alpha": 90.0, "beta": 90.0, "gamma": 120.0}, "bulk_modulus_at_fixed_shape_and_sites_GPa": 338}, "structures_r2SCAN": {"about": "The atoms are those nearest the guest, in Å from it, with z along the fault's normal.", "cell_ang": [[0.0, -9.727, 0.0], [9.465, 4.864, 0.0], [0.0, 0.0, 37.078]], "at_a_height_of_0.0_ang": ["Pd 0.000 0.000 0.000", "Ru 0.000 -1.125 -2.316", "Ru 0.000 -1.125 2.316", "Ru 1.366 1.197 -1.916", "Ru 1.366 1.197 1.916", "Ru -1.366 1.197 -1.916", "Ru -1.366 1.197 1.916", "Ru 0.000 2.645 0.000", "Ru 1.355 -2.291 0.000", "Ru -1.355 -2.291 0.000", "Ru 2.703 -0.012 0.000", "Ru -2.703 -0.012 0.000", "Ru 2.698 -1.101 -2.279", "Ru 2.698 -1.101 2.279", "Ru -2.698 -1.101 -2.279", "Ru -2.698 -1.101 2.279", "Ru -2.705 2.612 0.000", "Ru 2.705 2.612 0.000", "Ru 0.000 -3.674 -1.881", "Ru 0.000 -3.674 1.881", "Ru 1.353 0.025 -4.302", "Ru 1.353 0.025 4.302", "Ru -1.353 0.025 -4.302", "Ru -1.353 0.025 4.302", "Ru 0.000 2.277 -3.979", "Ru 0.000 2.277 3.979", "Ru -1.353 3.769 -2.280", "Ru -1.353 3.769 2.280", "Ru 1.353 3.769 -2.280", "Ru 1.353 3.769 2.280"], "at_the_reference": ["Pd 0.000 0.000 0.000", "Ru 0.000 -2.652 0.332", "Ru -1.360 -1.517 -1.733", "Ru 1.360 -1.517 -1.733", "Ru 1.360 2.276 0.353", "Ru -1.360 2.276 0.353", "Ru 0.000 1.142 2.422", "Ru -1.357 -1.130 2.070", "Ru 1.357 -1.130 2.070", "Ru 2.723 0.003 -0.004", "Ru -2.723 0.003 -0.004", "Ru 1.365 1.132 -2.070", "Ru -1.365 1.132 -2.070", "Ru -2.703 -2.617 0.343", "Ru 2.703 -2.617 0.343", "Ru 0.000 3.367 -1.716", "Ru 0.000 -0.369 -3.761", "Ru 2.703 1.118 2.394", "Ru -2.703 1.118 2.394", "Ru 0.000 -3.739 -2.056", "Ru 0.000 3.742 2.052", "Ru 1.352 -0.008 4.443", "Ru -1.352 -0.008 4.443", "Ru -1.353 -3.747 2.398", "Ru 1.353 -3.747 2.398", "Ru 4.059 2.248 0.342", "Ru -4.058 -1.492 -1.718", "Ru -4.059 2.248 0.342", "Ru 4.058 -1.492 -1.718", "Ru -2.707 -0.368 -3.767"]}, "run_times": ["r²SCAN relaxation of the perfect crystal, in the DFT code (2 atoms): 19 s on 8 vCPUs (AMD EPYC).", "a search of a boundary's structures on the learned potential PET-MAD (36 atoms): 39 s on 16 vCPUs (Intel Xeon).", "r²SCAN relaxation of a fault, with single points of it and of the perfect crystal, in the DFT code (36 atoms): 875 s on 16 vCPUs (AMD EPYC).", "a search of a guest's sites and forms on the learned potential PET-MAD (252 atoms): 99 s on 16 vCPUs (AMD EPYC).", "r²SCAN runs of the wide cell without a guest, in the DFT code, 2 runs (252 atoms): 1,054 to 3,319 s each on 16 vCPUs (AMD EPYC 9755, Intel Xeon).", "r²SCAN relaxation and single point of a guest at one site, in the DFT code, 5 runs (252 atoms): 2,982 to 6,408 s each on 32 vCPUs (AMD EPYC, AMD EPYC 9755).", "PBEsol search for the perfect crystal's volume, in the DFT code (2 atoms): 7 s on 8 vCPUs (AMD EPYC).", "PBEsol single points on r²SCAN's structures, in the DFT code, 3 runs (252 atoms): 47 to 73 s each on one H100.", "RPBE search for the perfect crystal's volume, in the DFT code (2 atoms): 9 s on 8 vCPUs (AMD EPYC).", "RPBE single points on r²SCAN's structures, in the DFT code, 3 runs (252 atoms): 48 to 52 s each on one H100."]}